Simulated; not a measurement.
{"material": "P6₃/mmc Ti₂AlN(10-10) on P4₂/mnm GeO₂(100)", "family": "metals on semiconductors and insulators", "design": {"substrate": "GeO2", "film": "Ti2AlN", "fit": 1}, "method": "One abrupt interface between two stoichiometric slabs in vacuum, at 0 K, with the film strained to the substrate. Indices are on the axes of each space group's standard setting. Each crystal was relaxed beforehand in r²SCAN+rVV10 in VASP. The learned potential PET-MAD ranked its faces and endings, and with D3 chose the arrangement, and but for magnetic metals and some other magnets set the film's thinning and inner displacements and each slab's far face, which DFT holds as they are. r²SCAN+rVV10 in our DFT code (PAW, 480 eV, dipole correction) relaxed up to 6 Å on each side of the interface, and the same atoms of each slab alone, for up to three pairs of endings. The values are those of the pair with the highest work of separation less the cost of its two cuts, which is the potential's less what the bare slabs gain in DFT. Band edges are those of the unstrained bulk crystals in HSE06, plus any spin–orbit shift from r²SCAN in VASP, lined up by the atoms' potentials in each slab's middle, and followed to the interface along any field there.", "check_against_measurements": {"summary": "The barriers were compared with published measurements on 249 pairs, whatever face was measured and with a pair's two barriers related by its measured gap, and were 0.45 eV off for electrons and 0.53 for holes (root mean square), with the largest misses on wide gaps. Their differences between two substrates under one metal beat predicting none, though for electrons only narrowly without the gaps of over 5 eV, but those between two metals on one substrate didn't: they were 0.44 eV off against 0.38, though 70% of those measured at 0.2 eV or more had the right sign. The works were compared with those of 62 pairs, mostly from liquid drops on ceramics or glass and then raised by 28% (the median by which the solid metals' calculated surface energies exceed their liquids' measured surface tensions), and were 0.76 J/m² too high on average, most of all on nitrides, SiC and diamond, and their differences were worse than predicting none (1.04 against 0.54 J/m²). The dipole is unchecked. Where two metals' barriers were calculated to differ by 0.65 eV or more, the measured difference was typically a third of that, so a ranking of metals is the calculation's, and may not hold in real contacts. The 25 electron barriers that were calculated at 0.6 eV or less, with 1.5 eV or more for holes, were 0.5 eV too low on average. About a fifth of the library was added after this comparison: most of its magnets, ordered alloys and semimetals, every crystal of over 24 atoms, and those with Pr, Nd or a noble gas. Eleven electron barriers with those metals, seven of them Cr's, were then 0.77 eV off, or 0.43 without Cr on BN, which was 2.2 eV too low. Three more were stopped unfinished.", "properties": {"electron barrier": {"bar": "missed, with an error in a change of substrate of 0.63 eV, against a bar of 0.40 and 1.31 for predicting no change", "least_change_taken_as_resolved": "0.65 eV"}, "hole barrier": {"bar": "missed, with an error in a change of substrate of 0.80 eV, against a bar of 0.40 and 1.71 for predicting no change", "least_change_taken_as_resolved": "0.8 eV"}}, "failed": {"a barrier's change between two metals on one substrate": "an error of 0.44 eV, against a bar of 0.40 and 0.38 for predicting no change", "work of separation": "an error in a change of 1.04 J/m², against a bar of 0.45 and 0.54 for predicting no change"}}, "known_limit": "Against measurements of liquid metals on crystals with a gap, this method's works of separation did worse than predicting no change. They are those of ideal, clean faces, and can be many times the measured ones, above all on diamond, SiC and nitrides.", "warnings": ["Nothing tests how far the two crystals would react in time, or whether this interface could be grown. Other faces, endings or oxygen contents can give very different values."], "caution": "Some of these results are doubtful; see the notes after them.", "substrate": {"formula": "GeO2", "space_group": "P4_2/mnm", "lattice_lengths_A": [4.4, 4.4, 2.875], "face": "(100)", "cells_in_the_ending": 1, "outer_planes_before_relaxing": "O, Ge at 0.9 Å, O at 1.7 Å, O at 2.2 Å", "on_the_relaxed_bare_face": "each element's outermost atom lies at a depth of 0.0 Å for O and 1.0 Å for Ge", "hse06_gap_eV": 3.75, "r2scan_rvv10_gap_without_spin_orbit_coupling_eV": 2.51, "spin_orbit_coupling_included": true, "bare_ionisation_energy_eV": 9.57, "bare_electron_affinity_eV": 5.82}, "film": {"formula": "Ti2AlN", "space_group": "P6_3/mmc", "lattice_lengths_A": [2.975, 2.975, 13.605], "face": "(10-10)", "cells_in_the_ending": 1, "outer_planes_before_relaxing": "Al, Ti₂ at 0.9 Å, N₂ at 1.7 Å, Ti₂Al at 2.6 Å", "on_the_relaxed_bare_face": "each element's outermost atom lies at a depth of 0.0 Å for Al, 0.9 Å for Ti and 1.6 Å for N", "note": "The lattice lengths are the unstrained crystal's, and the bare levels the strained film's.", "bare_work_function_eV": 4.07}, "fit": "1 cell of Ti₂AlN(10-10) on 3 of GeO₂(100), with [1-210] along [001], in 37.9 Å² and 112 atoms; the film is strained by −3.0% and −3.4% in the plane and +1.8% along its normal", "values": {"electron_barrier_eV": -0.13, "hole_barrier_eV": 3.88, "work_of_separation_J_per_m2": 2.69, "shortest_distance_across_A": 1.78, "interface_dipole_eV": -1.62}, "standard_errors": {"electron_barrier_eV": 0.2, "hole_barrier_eV": 0.2, "interface_dipole_eV": 0.2}, "definitions": {"electron_barrier_eV": "The substrate's conduction edge less the Fermi level.", "hole_barrier_eV": "The Fermi level less the substrate's valence edge.", "work_of_separation_J_per_m2": "The energy to part the interface into two relaxed slabs, with the film still strained.", "shortest_distance_across_A": "The shortest distance between an atom of the substrate and one of the film.", "interface_dipole_eV": "How far joining raises the film's levels against the substrate's, from where a common vacuum level puts them.", "standard_errors": "Rough allowances for tied endings, a field in a slab, charge in r²SCAN's bands or a semimetal's gap on the k-mesh. They aren't statistical, and leave out the method's own error."}, "search": ["the learned potential PET-MAD, with D3's dispersion, relaxed 32 placings, and has a work of separation of 2.49 J/m² for this one", "GeO₂ ends, before relaxing and in one cell of its face, in O, Ge at 0.9 Å, O at 1.7 Å, O at 2.2 Å", "Ti₂AlN ends, before relaxing and in one cell of its face, in Al, Ti₂ at 0.9 Å, N₂ at 1.7 Å, Ti₂Al at 2.6 Å"], "other_endings": [], "bonding": "shortest distance across 1.78 Å (Al–O, the film's atom first); contacts within 1.17 times their covalent radii and 0.7 Å of both atoms' shortest: Al–O 5.3 per nm² at 1.78 Å, Ti–O 10.5 per nm² at 2.02 Å", "structure": {"cell_A": [[2.875, 0.0, 0.0], [0.0, 13.199, 0.0], [0.0, 0.0, 46.08]], "symbols": "O Ge O O Ge O O Ge O O Ge O O Ge O O Ge O O Ge O O Ge O O Ge O O Ge O O Ge O O Ge O O Ge O O Ge O O Ge O O Ge O O Ge O O Ge O O Ge O O Ge O O Ge O O Ge O O Ge O O Ge O Al Ti Ti N N Ti Ti Al Ti Ti Al N N Ti Ti Al Ti Ti Al N N Ti Ti Al Ti Ti Al N N Ti Ti Al Ti Ti Al N N Ti Ti Al", "substrate_atoms": 72, "positions_from_the_learned_potential_A": [[2.87, 1.6, 7.04], [1.44, 2.12, 8.01], [0.0, 3.2, 8.78], [1.44, 0.92, 9.39], [0.0, 0.0, 10.21], [1.44, 3.54, 11.05], [2.88, 1.34, 11.56], [1.44, 2.2, 12.41], [0.0, 3.06, 13.27], [1.44, 0.86, 13.75], [0.0, 0.0, 14.61], [1.44, 3.54, 15.46], [0.0, 1.34, 15.95], [1.44, 2.2, 16.81], [0.0, 3.06, 17.66], [1.44, 0.86, 18.15], [0.0, 0.0, 19.01], [1.44, 3.58, 19.9], [2.87, 1.38, 20.36], [1.44, 2.23, 21.19], [2.87, 3.07, 22.12], [1.44, 0.88, 22.53], [2.87, 0.03, 23.36], [1.41, 2.3, 25.1], [2.87, 6.0, 7.04], [1.44, 6.52, 8.01], [0.0, 7.6, 8.78], [1.44, 5.32, 9.39], [0.0, 4.4, 10.21], [1.44, 7.94, 11.05], [2.88, 5.74, 11.56], [1.44, 6.6, 12.41], [0.0, 7.46, 13.27], [1.44, 5.26, 13.75], [0.0, 4.4, 14.61], [1.44, 7.94, 15.46], [0.0, 5.74, 15.95], [1.44, 6.6, 16.81], [0.0, 7.46, 17.66], [1.44, 5.26, 18.15], [0.0, 4.4, 19.01], [1.44, 7.95, 19.89], [0.0, 5.73, 20.38], [1.44, 6.6, 21.19], [0.01, 7.42, 22.09], [1.44, 5.3, 22.63], [2.87, 4.44, 23.44], [1.46, 8.16, 24.44], [2.87, 10.4, 7.04], [1.44, 10.92, 8.01], [0.0, 12.0, 8.78], [1.44, 9.72, 9.39], [0.0, 8.8, 10.21], [1.44, 12.34, 11.05], [2.88, 10.14, 11.56], [1.44, 11.0, 12.41], [0.0, 11.85, 13.27], [1.44, 9.65, 13.75], [0.0, 8.8, 14.61], [1.44, 12.34, 15.46], [0.0, 10.14, 15.95], [1.44, 11.0, 16.81], [0.0, 11.85, 17.66], [1.44, 9.65, 18.15], [0.0, 8.8, 19.01], [1.44, 12.36, 19.91], [0.0, 10.14, 20.37], [1.44, 10.98, 21.22], [2.87, 11.86, 22.1], [1.44, 9.67, 22.57], [0.02, 8.69, 23.42], [1.41, 11.28, 24.75], [1.41, 7.47, 39.04], [2.85, 9.71, 38.26], [2.84, 5.22, 38.26], [1.41, 4.04, 37.57], [1.41, 10.89, 37.57], [2.85, 11.97, 36.63], [2.85, 2.97, 36.62], [2.84, 7.47, 36.62], [1.41, 9.66, 35.77], [1.41, 5.28, 35.78], [1.41, 0.87, 35.64], [2.84, 4.14, 34.9], [2.84, 10.8, 34.9], [1.41, 11.92, 33.99], [1.41, 3.02, 33.99], [1.41, 7.47, 34.07], [2.84, 9.62, 33.16], [2.84, 5.31, 33.16], [2.84, 0.87, 33.13], [1.41, 4.17, 32.28], [1.41, 10.77, 32.28], [2.84, 11.92, 31.38], [2.84, 3.04, 31.35], [2.84, 7.46, 31.48], [1.41, 9.61, 30.59], [1.41, 5.31, 30.56], [1.41, 0.87, 30.58], [2.84, 4.22, 29.61], [2.84, 10.72, 29.66], [1.41, 11.84, 28.74], [1.41, 3.09, 28.69], [1.41, 7.47, 29.01], [2.85, 9.5, 27.98], [2.84, 5.45, 27.9], [2.85, 0.87, 28.19], [1.41, 4.4, 26.95], [1.41, 10.57, 27.16], [2.85, 11.55, 25.93], [2.85, 3.29, 26.07], [1.4, 0.75, 25.94]], "relaxed_positions_A": [[2.87, 1.6, 7.04], [1.44, 2.12, 8.01], [0.0, 3.2, 8.78], [1.44, 0.92, 9.39], [0.0, 0.0, 10.21], [1.44, 3.54, 11.05], [2.88, 1.34, 11.56], [1.44, 2.2, 12.41], [0.0, 3.06, 13.27], [1.44, 0.86, 13.75], [0.0, 0.0, 14.61], [1.44, 3.54, 15.46], [0.0, 1.34, 15.95], [1.44, 2.2, 16.81], [0.0, 3.06, 17.66], [1.44, 0.86, 18.15], [0.0, 0.0, 19.01], [1.44, 3.55, 19.86], [2.87, 1.35, 20.36], [1.44, 2.22, 21.2], [2.87, 3.09, 22.05], [1.44, 0.93, 22.59], [2.87, 0.02, 23.39], [1.45, 1.47, 25.55], [2.87, 6.0, 7.04], [1.44, 6.52, 8.01], [0.0, 7.6, 8.78], [1.44, 5.32, 9.39], [0.0, 4.4, 10.21], [1.44, 7.94, 11.05], [2.88, 5.74, 11.56], [1.44, 6.6, 12.41], [0.0, 7.46, 13.27], [1.44, 5.26, 13.75], [0.0, 4.4, 14.61], [1.44, 7.94, 15.46], [0.0, 5.74, 15.95], [1.44, 6.6, 16.81], [0.0, 7.46, 17.66], [1.44, 5.26, 18.15], [0.0, 4.4, 19.01], [1.44, 7.94, 19.87], [-0.0, 5.73, 20.38], [1.44, 6.59, 21.21], [-0.0, 7.47, 22.07], [1.44, 5.34, 22.64], [2.87, 4.4, 23.48], [1.44, 8.22, 24.41], [2.87, 10.4, 7.04], [1.44, 10.92, 8.01], [0.0, 12.0, 8.78], [1.44, 9.72, 9.39], [0.0, 8.8, 10.21], [1.44, 12.34, 11.05], [2.88, 10.14, 11.56], [1.44, 11.0, 12.41], [0.0, 11.85, 13.27], [1.44, 9.65, 13.75], [0.0, 8.8, 14.61], [1.44, 12.34, 15.46], [0.0, 10.14, 15.95], [1.44, 11.0, 16.81], [0.0, 11.85, 17.66], [1.44, 9.65, 18.15], [0.0, 8.8, 19.01], [1.44, 12.34, 19.86], [0.0, 10.13, 20.36], [1.44, 11.0, 21.2], [2.88, 11.91, 22.01], [1.44, 9.77, 22.62], [-0.0, 8.74, 23.41], [1.45, 11.24, 25.54], [1.46, 6.37, 39.68], [2.89, 8.61, 38.89], [2.89, 4.12, 38.9], [1.46, 2.94, 38.21], [1.45, 9.79, 38.21], [2.89, 10.87, 37.26], [2.89, 1.87, 37.26], [2.89, 6.37, 37.26], [1.45, 8.56, 36.41], [1.45, 4.18, 36.41], [1.46, -0.23, 36.27], [2.89, 3.04, 35.54], [2.89, 9.7, 35.54], [1.45, 10.82, 34.63], [1.45, 1.92, 34.63], [1.45, 6.37, 34.71], [2.89, 8.53, 33.8], [2.89, 4.21, 33.8], [2.89, -0.23, 33.77], [1.45, 3.07, 32.92], [1.45, 9.67, 32.92], [2.89, 10.82, 32.02], [2.89, 1.92, 32.02], [2.89, 6.37, 32.11], [1.45, 8.53, 31.2], [1.45, 4.21, 31.2], [1.45, -0.23, 31.1], [2.89, 3.07, 30.29], [2.89, 9.66, 30.3], [1.45, 10.81, 29.39], [1.45, 1.93, 29.38], [1.45, 6.37, 29.59], [2.89, 8.49, 28.61], [2.89, 4.24, 28.61], [2.89, -0.23, 28.45], [1.45, 3.25, 27.65], [1.45, 9.49, 27.67], [2.89, 10.68, 26.85], [2.89, 2.05, 26.85], [1.45, -0.25, 26.03]], "largest_force_eV_per_A": 0.088}, "notes_on_the_results": {"warnings": ["The Fermi level has reached r²SCAN's own conduction band, whose carriers hold it back, so the barriers are less sure. The edges are read just behind the relaxed atoms.", "A negative barrier's size isn't reliable, since the edges were corrected after the charge had settled, and the k-mesh misses the band's extremum. It means that there is little or no barrier, and that the other is about the gap.", "The joined cell has rearranged, moving an atom of O in GeO₂ by 2.4 Å, and another search could end elsewhere.", "The crystals have begun to react or mix, and the values include that. These atoms have lost at least half of their shortest bonds to their own crystal, and are bonded to the other: 2 O of GeO₂ (from Ge to Al)."]}, "run_times": ["structure search with the learned potential PET-MAD and D3 (112 atoms): 262 s on 16 vCPUs (Intel Xeon).", "r²SCAN+rVV10 potentials and edges of a bulk crystal in our DFT code (6 atoms): 4 s on 16 vCPUs (AMD EPYC).", "HSE06 band edges of a bulk crystal in our DFT code (6 atoms): 5 s on 16 vCPUs (AMD EPYC).", "r²SCAN+rVV10 relaxation of a slab in our DFT code, 4 runs (40 to 112 atoms): 55 to 1,415 s each on 16 vCPUs (AMD EPYC, Intel Xeon).", "r²SCAN+rVV10 single point of a slab in our DFT code, 3 runs (40 to 112 atoms): 36 to 290 s each on 16 vCPUs (AMD EPYC)."]}